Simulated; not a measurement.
{"material": "amorphous Si₆₂Al₃₁Y₇ oxide", "family": "silicate, aluminate and oxynitride glasses", "design": {"Al": 31, "Mg": 0, "Sr": 0, "La": 0, "Y": 7, "Sc": 0, "Ta": 0, "Ti": 0, "nitrogen": 0}, "nominal_atomic_percent": {"Si": 22.06, "Al": 11.03, "Y": 2.49, "O": 64.41}, "method": "One small cell of this glass, which a learned potential quenched from the melt. r²SCAN in the DFT code relaxed the atoms without spin, in a cell whose volume the potential had set, and HSE06 was run on the result. A gap lies between a cell's highest filled and lowest empty levels at Γ, so tail and defect states count. The formation energy is from the elements' crystals and O₂ and N₂ molecules, with no correction. The quench is many orders of magnitude faster than any real melt's, and the glass has no hydrogen or pores, so a deposited film may be denser or lighter. This composition may crystallise or unmix when it is really melted.", "check_against_measurements": "None of these values has been checked against measurements.", "atoms_in_the_cell": {"Al": 8, "O": 49, "Si": 17, "Y": 2}, "shows_crystalline_order": false, "formation_energy_ev_per_atom": -3.026, "r2scan_gap_ev": 4.687, "hse06_gap_ev": 5.802, "relaxation": {"converged": true, "steps": 7, "energy_change_ev": -0.086, "largest_force_left_ev_per_angstrom": 0.021}, "structure_from_the_learned_potential": {"cubic_cell_side_angstrom": 10.264, "positions_angstrom": {"Al": [[5.742, 1.296, 4.584], [0.348, 7.024, 7.87], [9.376, 9.924, 7.137], [7.357, 2.538, 2.769], [6.48, 6.951, 0.075], [8.078, 7.501, 5.901], [4.683, 2.732, 1.6], [0.544, 8.939, 9.87]], "O": [[6.599, 8.086, 6.571], [0.847, 2.181, 0.322], [5.277, 9.984, 7.749], [2.065, 0.9, 2.285], [7.419, 3.782, 3.978], [8.661, 2.906, 9.625], [2.691, 6.654, 2.215], [6.44, 2.978, 1.017], [10.093, 0.552, 3.71], [6.469, 8.551, 9.635], [5.251, 4.977, 4.85], [4.024, 8.028, 6.178], [1.698, 7.019, 6.804], [1.081, 5.562, 3.958], [0.092, 7.427, 2.471], [2.839, 4.024, 5.194], [5.482, 1.97, 2.987], [1.057, 3.025, 3.39], [1.972, 8.01, 4.353], [5.015, 2.431, 5.782], [8.284, 8.977, 2.994], [7.916, 7.051, 1.141], [6.265, 3.2, 8.63], [9.141, 6.584, 6.976], [9.521, 9.17, 0.711], [7.614, 6.359, 4.678], [4.01, 4.27, 1.909], [10.229, 8.802, 8.18], [2.609, 5.305, 0.012], [0.564, 5.179, 8.476], [6.507, 5.796, 8.923], [1.866, 10.059, 10.117], [7.1, 4.568, 6.58], [0.798, 7.149, 9.793], [0.046, 4.618, 0.672], [4.945, 6.501, 0.798], [5.345, 10.002, 5.122], [3.614, 1.841, 0.366], [7.903, 10.262, 7.928], [2.514, 1.753, 7.489], [0.251, 3.838, 5.743], [6.429, 0.983, 9.703], [0.049, 1.056, 6.76], [8.853, 9.206, 5.495], [2.043, 9.592, 6.518], [8.882, 2.547, 1.879], [4.544, 4.421, 7.304], [2.045, 1.245, 4.914], [7.554, 1.053, 4.084]], "Si": [[6.637, 9.85, 8.783], [2.417, 8.133, 5.933], [4.34, 3.94, 5.7], [1.637, 0.9, 6.46], [6.884, 4.963, 4.889], [1.047, 5.525, 9.998], [1.315, 4.114, 4.593], [7.085, 2.485, 9.878], [1.198, 1.416, 3.559], [8.985, 8.085, 1.784], [5.306, 8.982, 6.343], [6.061, 4.688, 7.895], [8.691, 10.1, 4.059], [2.092, 1.162, 0.674], [3.641, 5.703, 1.257], [9.788, 3.055, 0.671], [1.449, 6.935, 3.229]], "Y": [[4.383, 1.782, 8.26], [9.316, 4.272, 7.283]]}}, "structure_relaxed_by_dft": {"cubic_cell_side_angstrom": 10.264, "positions_angstrom": {"Al": [[5.74, 1.278, 4.581], [0.361, 7.022, 7.857], [9.381, 9.929, 7.134], [7.357, 2.559, 2.782], [6.481, 6.966, 0.087], [8.054, 7.493, 5.901], [4.673, 2.75, 1.615], [0.548, 8.934, 9.861]], "O": [[6.606, 8.081, 6.645], [0.828, 2.193, 0.338], [5.278, 9.997, 7.764], [2.042, 0.877, 2.273], [7.415, 3.801, 3.99], [8.655, 2.915, 9.645], [2.66, 6.658, 2.178], [6.43, 3.006, 1.009], [10.092, 0.551, 3.726], [6.513, 8.572, 9.642], [5.22, 4.961, 4.828], [4.038, 8.009, 6.181], [1.709, 6.995, 6.791], [1.103, 5.552, 3.965], [0.081, 7.423, 2.496], [2.827, 3.976, 5.221], [5.492, 1.987, 2.994], [1.079, 3.008, 3.391], [1.991, 7.998, 4.351], [5.018, 2.419, 5.782], [8.271, 8.981, 2.987], [7.914, 7.047, 1.154], [6.268, 3.208, 8.621], [9.144, 6.578, 6.958], [9.538, 9.154, 0.717], [7.563, 6.383, 4.666], [4.004, 4.286, 1.936], [10.218, 8.79, 8.17], [2.612, 5.271, 0.004], [0.566, 5.175, 8.455], [6.525, 5.792, 8.933], [1.853, 10.093, 10.076], [7.089, 4.606, 6.574], [0.816, 7.143, 9.781], [0.042, 4.639, 0.665], [4.94, 6.499, 0.787], [5.379, 9.985, 5.14], [3.593, 1.86, 0.376], [7.916, 0.05, 7.924], [2.551, 1.725, 7.454], [0.233, 3.817, 5.724], [6.439, 0.999, 9.702], [0.083, 1.039, 6.761], [8.829, 9.207, 5.505], [2.036, 9.559, 6.531], [8.885, 2.57, 1.899], [4.549, 4.42, 7.306], [2.065, 1.218, 4.903], [7.557, 1.063, 4.084]], "Si": [[6.654, 9.866, 8.78], [2.431, 8.11, 5.926], [4.335, 3.926, 5.706], [1.659, 0.86, 6.437], [6.846, 4.985, 4.876], [1.054, 5.521, 9.972], [1.317, 4.101, 4.59], [7.077, 2.503, 9.875], [1.202, 1.397, 3.559], [8.985, 8.08, 1.791], [5.313, 8.968, 6.363], [6.063, 4.707, 7.893], [8.687, 10.098, 4.06], [2.069, 1.167, 0.671], [3.629, 5.708, 1.255], [9.786, 3.087, 0.687], [1.452, 6.936, 3.227]], "Y": [[4.381, 1.777, 8.278], [9.306, 4.306, 7.256]]}}, "run_times": ["a learned potential's quench at 7 K/ps in LAMMPS, 4 melts to a run, 4 runs (399 atoms): 3,052 to 3,090 s each on 4 vCPUs (AMD EPYC).", "a learned potential's quench of 6 small cells in LAMMPS (79 atoms): 215 s on 4 vCPUs (Intel Xeon).", "r²SCAN relaxation, 6 runs (76 to 84 atoms): 20 to 61 s each on 16 vCPUs (AMD EPYC, Intel Xeon).", "r²SCAN single point, 6 runs (76 to 84 atoms): 7 to 12 s each on 16 vCPUs (AMD EPYC, Intel Xeon).", "HSE06 single point, 6 runs (76 to 84 atoms): 11 to 22 s each on 16 vCPUs (AMD EPYC, Intel Xeon)."]}